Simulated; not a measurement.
{"material": "P-31m CaSb₂O₆(10-12) on F-43m GaP(100)", "family": "junctions of semiconductors and insulators", "design": {"substrate": "GaP", "film": "CaSb2O6", "fit": 1}, "method": "One abrupt interface between two stoichiometric slabs in vacuum, at 0 K, with the film strained to the substrate. Indices are on the axes of each space group's standard setting. Each crystal was relaxed beforehand in r²SCAN+rVV10 in VASP. The learned potential PET-MAD ranked its faces and endings, and with D3 chose the arrangement, and but for magnetic metals and some other magnets set the film's thinning and inner displacements and each slab's far face, which DFT holds as they are. r²SCAN+rVV10 in our DFT code (PAW, 480 eV, dipole correction) relaxed up to 6 Å on each side of the interface, and the same atoms of each slab alone, for up to three pairs of endings. The values are those of the pair with the highest work of separation less the cost of its two cuts, which is the potential's less what the bare slabs gain in DFT. Band edges are those of the unstrained bulk crystals in HSE06, plus any spin–orbit shift from r²SCAN in VASP, lined up by the atoms' potentials in each slab's middle, and followed to the interface along any field there.", "check_against_measurements": {"summary": "The valence offsets were compared with published measurements on 103 pairs, whatever face was measured, and the conduction offsets on 40, many of them derived from measured gaps. They were 0.91 and 0.93 eV off (root mean square). Half of the valence offsets were within 0.38 eV, but 19 missed by over 1 eV, and the worst by 3.9 eV. Sorted afterwards, those with a face that is said to be made neutral by a partly filled plane, or with a warning of a field, did no better than predicting no change, and those with a gap of over 6 eV were about 1.2 eV off. The work and the dipole are unchecked. About a fifth of the library was added after this comparison: most of its magnets, ordered alloys and semimetals, every crystal of over 24 atoms, and those with Pr, Nd or a noble gas.", "properties": {"valence offset": {"bar": "missed, with a mean error in a change of 0.92 eV, against a bar of 0.35 and 1.76 for predicting no change", "least_change_taken_as_resolved": "0.95 eV"}, "conduction offset": {"bar": "missed, with a mean error in a change of 0.70 eV, against a bar of 0.35 and 1.42 for predicting no change", "least_change_taken_as_resolved": "0.95 eV"}}}, "known_limit": "Our DFT code often warns that a k-mesh, which is shifted off Γ, lacks the crystal's symmetry. For 107 bulk crystals with that warning, the HSE06 gaps were within 0.1 eV of VASP's. Its effect on the slabs is untested.", "warnings": ["Nothing tests how far the two crystals would react in time, or whether this interface could be grown. Other faces, endings or oxygen contents can give very different values."], "caution": "Some of these results are doubtful; see the notes after them.", "substrate": {"formula": "GaP", "space_group": "F-43m", "lattice_lengths_A": [5.434, 5.434, 5.434], "face": "(100)", "cells_in_the_ending": 2, "outer_planes_before_relaxing": "Ga, P₂ at 1.4 Å, Ga₂ at 2.7 Å", "on_the_relaxed_bare_face": "each element's outermost atom lies at a depth of 0.0 Å for Ga and 0.2 Å for P", "hse06_gap_eV": 2.21, "r2scan_rvv10_gap_without_spin_orbit_coupling_eV": 1.79, "spin_orbit_coupling_included": true, "bare_ionisation_energy_eV": 5.29, "bare_electron_affinity_eV": 3.08}, "film": {"formula": "CaSb2O6", "space_group": "P-31m", "lattice_lengths_A": [5.253, 5.253, 4.989], "face": "(10-12)", "cells_in_the_ending": 1, "outer_planes_before_relaxing": "SbO, O₂ at 0.7 Å, CaO at 1.0 Å, O at 1.4 Å (the cut goes through a plane of SbO₂, and leaves it partly filled, with SbO)", "on_the_relaxed_bare_face": "each element's outermost atom lies at a depth of 0.0 Å for O, 0.8 Å for Sb and 1.2 Å for Ca", "note": "The lattice lengths are the unstrained crystal's, and the bare levels the strained film's.", "hse06_gap_eV": 4.8, "r2scan_rvv10_gap_without_spin_orbit_coupling_eV": 3.64, "spin_orbit_coupling_included": true, "bare_ionisation_energy_eV": 8.78, "bare_electron_affinity_eV": 3.97}, "fit": "1 cell of CaSb₂O₆(10-12) on 4 of GaP(100), with [1-210] along [001], in 59.1 Å² and 137 atoms; the film is strained by +4.7% and +3.5% in the plane and −3.5% along its normal", "values": {"valence_offset_eV": -3.78, "conduction_offset_eV": -1.19, "work_of_separation_J_per_m2": 1.64, "shortest_distance_across_A": 1.85, "interface_dipole_eV": -0.29, "alignment": "staggered (type II), with the lower conduction edge in CaSb₂O₆ and the higher valence edge in GaP"}, "standard_errors": {}, "definitions": {"valence_offset_eV": "The film's valence edge less the substrate's.", "conduction_offset_eV": "The film's conduction edge less the substrate's.", "work_of_separation_J_per_m2": "The energy to part the interface into two relaxed slabs, with the film still strained.", "shortest_distance_across_A": "The shortest distance between an atom of the substrate and one of the film.", "interface_dipole_eV": "How far joining raises the film's levels against the substrate's, from where a common vacuum level puts them."}, "search": ["the learned potential PET-MAD, with D3's dispersion, relaxed 32 placings of 2 pairs of endings, and has a work of separation of 1.70 J/m² for this one", "GaP(100) is made neutral by a partly filled outer plane, and ends, before relaxing and in 2 cells of its face, in Ga, P₂ at 1.4 Å, Ga₂ at 2.7 Å", "CaSb₂O₆ ends, before relaxing and in one cell of its face, in SbO, O₂ at 0.7 Å, CaO at 1.0 Å, O at 1.4 Å (the cut goes through a plane of SbO₂, and leaves it partly filled, with SbO)"], "other_endings": ["in the same DFT with GaP ending in P, Ga₂ at 1.4 Å, P₂ at 2.7 Å, which ranks 0.39 J/m² behind: valence offset −3.63 eV, conduction offset −1.04 eV, dipole −0.69 eV and work of separation 1.62 J/m², with a bare ionisation energy of 5.84 eV for GaP and O–P nearest across (its joined cell's furthest atom, of O, moved 1.85 Å; less sure, for a field in a slab, states deep in a bare slab's gap, a rearranged joined cell, a rearranged bare slab and the start of a reaction or of mixing)"], "bonding": "shortest distance across 1.85 Å (O–Ga, the film's atom first); contacts within 1.17 times their covalent radii and 0.7 Å of both atoms' shortest: O–Ga 6.8 per nm² at 1.85–2.01 Å, Sb–P 3.4 per nm² at 2.50–2.78 Å, Ca–P 3.4 per nm² at 2.91–3.27 Å", "structure": {"cell_A": [[3.843, 3.843, 0.0], [-7.685, 7.685, 0.0], [0.0, 0.0, 50.4]], "symbols": "Ga P P Ga Ga P P Ga Ga P P Ga Ga P P Ga Ga P P Ga Ga P P Ga Ga P P Ga Ga P P Ga Ga P P Ga Ga P P Ga Ga P P Ga Ga P P Ga Ga P P Ga Ga P P Ga O Sb O O Ca O O Sb O O Sb O O Ca O O Sb O O Sb O O Ca O O Sb O O Sb O O Ca O O Sb O O Sb O O Ca O O Sb O O Sb O O Ca O O Sb O O Sb O O Ca O O Sb O O Sb O O Ca O O Sb O O Sb O O Ca O O Sb O", "substrate_atoms": 56, "positions_from_the_learned_potential_A": [[-1.92, 5.77, 6.68], [-1.92, 3.59, 6.81], [1.92, 4.1, 6.81], [-3.84, 3.84, 8.26], [0.0, 3.84, 8.26], [-0.0, 5.76, 9.64], [0.01, 1.92, 9.64], [-5.76, 9.61, 11.0], [-1.92, 1.92, 10.99], [-1.92, 3.84, 12.35], [1.92, 3.84, 12.35], [-0.0, 0.0, 13.71], [0.0, 3.84, 13.71], [0.0, 5.76, 15.07], [0.0, 1.92, 15.07], [-1.92, 5.76, 16.43], [-1.92, 1.92, 16.43], [-1.92, 3.84, 17.79], [1.92, 3.84, 17.79], [-3.85, 11.52, 19.14], [0.01, 3.89, 19.15], [-0.0, 5.8, 20.53], [-0.05, 1.94, 20.44], [-5.77, 9.51, 21.67], [-1.92, 2.12, 21.9], [-1.9, 3.92, 23.42], [1.88, 3.81, 22.9], [0.2, 3.35, 24.48], [1.92, 1.92, 6.68], [-5.76, 7.43, 6.81], [-1.92, 7.94, 6.81], [-7.68, 7.68, 8.26], [-3.84, 7.68, 8.26], [-3.84, 9.61, 9.64], [-3.84, 5.76, 9.64], [-1.92, 5.76, 11.0], [-5.76, 5.76, 10.99], [-5.76, 7.69, 12.35], [-1.92, 7.69, 12.35], [-3.84, 3.84, 13.71], [-3.84, 7.69, 13.71], [-3.84, 9.61, 15.07], [-3.84, 5.76, 15.07], [-5.76, 9.61, 16.43], [-5.76, 5.76, 16.43], [-5.76, 7.69, 17.79], [-1.92, 7.69, 17.79], [-3.85, 3.86, 19.17], [-3.83, 7.63, 19.15], [-3.79, 9.57, 20.45], [-3.83, 5.75, 20.56], [-1.9, 5.77, 21.96], [-1.93, 9.52, 21.94], [-5.97, 7.74, 23.18], [-1.79, 7.64, 23.33], [-3.91, 7.82, 24.19], [-6.82, 6.97, 43.72], [-1.81, 9.45, 42.92], [-1.2, 7.75, 43.41], [1.91, 2.92, 42.98], [0.52, 6.5, 42.53], [-4.12, 6.53, 42.46], [-0.79, 1.7, 42.43], [3.56, 3.59, 42.12], [-3.2, 9.48, 41.54], [-0.16, 4.49, 41.65], [0.71, 2.63, 41.45], [-6.51, 8.4, 41.09], [-2.83, 3.93, 40.75], [-4.14, 7.57, 40.55], [2.36, 3.39, 40.51], [-1.58, 6.57, 40.25], [-1.13, 4.63, 39.9], [-0.35, 2.79, 39.73], [-4.83, 5.48, 39.41], [-0.16, 7.5, 39.16], [0.36, 5.56, 38.9], [-3.79, 8.76, 38.61], [2.72, 4.61, 38.53], [-2.31, 4.37, 38.29], [-6.48, 7.55, 38.06], [-2.1, 9.46, 37.76], [-1.27, 7.63, 37.51], [1.83, 2.66, 37.31], [-5.01, 8.52, 37.05], [-4.48, 6.59, 36.75], [-0.97, 2.08, 36.52], [-2.15, 5.66, 36.35], [-3.34, 9.25, 36.18], [0.18, 4.74, 35.95], [0.71, 2.81, 35.65], [-6.14, 8.67, 35.4], [-3.04, 3.69, 35.2], [1.64, 5.71, 34.94], [2.17, 3.78, 34.64], [-2.0, 6.96, 34.41], [-3.18, 10.54, 34.24], [-0.53, 2.6, 34.07], [-4.7, 5.77, 33.84], [-0.33, 7.69, 33.54], [0.51, 5.86, 33.29], [-4.07, 8.57, 33.09], [-3.24, 6.74, 32.83], [-2.71, 4.81, 32.53], [-6.88, 7.99, 32.3], [-0.37, 3.89, 32.13], [-1.56, 7.47, 31.96], [1.95, 2.96, 31.73], [-5.2, 8.72, 31.43], [-4.36, 6.89, 31.18], [-1.26, 1.92, 30.98], [3.42, 3.93, 30.72], [-3.74, 9.68, 30.42], [-0.13, 5.12, 30.17], [-1.42, 8.78, 30.13], [-6.44, 8.51, 29.83], [-2.84, 3.96, 29.6], [1.52, 5.88, 29.29], [2.34, 4.07, 29.01], [-2.2, 6.71, 28.99], [-1.36, 4.91, 28.64], [-0.88, 3.0, 28.23], [-4.99, 6.2, 28.15], [1.37, 2.12, 27.8], [0.26, 5.69, 27.7], [-3.8, 8.82, 27.67], [-3.3, 6.91, 27.38], [-2.46, 5.12, 26.97], [-6.98, 7.7, 26.57], [-2.37, 9.75, 26.61], [-1.77, 7.85, 26.42], [1.63, 3.45, 25.83], [0.39, 7.16, 25.87], [-4.41, 6.64, 25.71], [-0.66, 1.95, 25.32], [3.36, 3.89, 24.91], [-3.64, 9.55, 25.05]], "relaxed_positions_A": [[-1.92, 5.77, 6.68], [-1.92, 3.59, 6.81], [1.92, 4.1, 6.81], [-3.84, 3.84, 8.26], [0.0, 3.84, 8.26], [-0.0, 5.76, 9.64], [0.01, 1.92, 9.64], [-5.76, 9.61, 11.0], [-1.92, 1.92, 10.99], [-1.92, 3.84, 12.35], [1.92, 3.84, 12.35], [0.0, 0.0, 13.71], [0.0, 3.84, 13.71], [0.0, 5.76, 15.07], [0.0, 1.92, 15.07], [-1.92, 5.76, 16.43], [-1.92, 1.92, 16.43], [-1.92, 3.84, 17.79], [1.92, 3.84, 17.79], [-3.85, 11.52, 19.14], [0.01, 3.89, 19.14], [0.0, 5.8, 20.54], [-0.05, 1.95, 20.45], [-5.76, 9.52, 21.68], [-1.91, 2.13, 21.9], [-1.89, 3.93, 23.45], [1.88, 3.82, 22.91], [0.22, 3.36, 24.48], [1.92, 1.92, 6.68], [-5.76, 7.43, 6.81], [-1.92, 7.94, 6.81], [-7.68, 7.68, 8.26], [-3.84, 7.68, 8.26], [-3.84, 9.61, 9.64], [-3.84, 5.76, 9.64], [-1.92, 5.76, 11.0], [-5.76, 5.76, 10.99], [-5.76, 7.69, 12.35], [-1.92, 7.69, 12.35], [-3.84, 3.84, 13.71], [-3.84, 7.69, 13.71], [-3.84, 9.61, 15.07], [-3.84, 5.76, 15.07], [-5.76, 9.61, 16.43], [-5.76, 5.76, 16.43], [-5.76, 7.69, 17.79], [-1.92, 7.69, 17.79], [-3.85, 3.86, 19.17], [-3.83, 7.63, 19.14], [-3.79, 9.56, 20.46], [-3.83, 5.76, 20.57], [-1.89, 5.77, 21.96], [-1.93, 9.52, 21.94], [-5.98, 7.75, 23.19], [-1.78, 7.64, 23.34], [-3.91, 7.81, 24.18], [-6.85, 6.97, 43.7], [-1.84, 9.45, 42.9], [-1.24, 7.75, 43.39], [1.87, 2.92, 42.96], [0.48, 6.5, 42.51], [-4.15, 6.53, 42.44], [-0.83, 1.7, 42.41], [3.53, 3.59, 42.1], [-3.24, 9.48, 41.52], [-0.19, 4.49, 41.63], [0.68, 2.63, 41.43], [-6.54, 8.39, 41.07], [-2.86, 3.92, 40.73], [-4.18, 7.57, 40.53], [2.32, 3.39, 40.49], [-1.61, 6.57, 40.23], [-1.16, 4.62, 39.88], [-0.39, 2.79, 39.71], [-4.87, 5.48, 39.39], [-0.19, 7.5, 39.14], [0.33, 5.56, 38.88], [-3.82, 8.76, 38.59], [2.68, 4.61, 38.51], [-2.34, 4.37, 38.27], [-6.51, 7.55, 38.04], [-2.14, 9.46, 37.74], [-1.3, 7.63, 37.48], [1.8, 2.66, 37.28], [-5.05, 8.52, 37.03], [-4.52, 6.58, 36.73], [-1.0, 2.08, 36.5], [-2.19, 5.66, 36.33], [-3.37, 9.25, 36.16], [0.14, 4.74, 35.93], [0.67, 2.81, 35.63], [-6.18, 8.66, 35.37], [-3.08, 3.69, 35.17], [1.6, 5.71, 34.92], [2.13, 3.77, 34.62], [-2.04, 6.96, 34.39], [-3.22, 10.54, 34.22], [-0.56, 2.6, 34.05], [-4.73, 5.77, 33.82], [-0.36, 7.68, 33.52], [0.48, 5.85, 33.27], [-4.11, 8.57, 33.07], [-3.27, 6.74, 32.81], [-2.74, 4.81, 32.51], [-6.91, 7.99, 32.28], [-0.41, 3.89, 32.11], [-1.6, 7.47, 31.94], [1.92, 2.96, 31.71], [-5.24, 8.72, 31.41], [-4.4, 6.89, 31.16], [-1.3, 1.92, 30.96], [3.38, 3.93, 30.7], [-3.78, 9.68, 30.4], [-0.15, 5.12, 30.16], [-1.44, 8.76, 30.07], [-6.47, 8.51, 29.82], [-2.86, 3.95, 29.61], [1.49, 5.88, 29.26], [2.31, 4.07, 29.01], [-2.23, 6.7, 29.0], [-1.38, 4.9, 28.63], [-0.9, 3.0, 28.24], [-5.01, 6.19, 28.16], [1.32, 2.09, 27.71], [0.23, 5.7, 27.7], [-3.81, 8.8, 27.69], [-3.32, 6.9, 27.38], [-2.49, 5.1, 26.98], [-6.98, 7.68, 26.61], [-2.38, 9.74, 26.61], [-1.8, 7.84, 26.44], [1.66, 3.44, 25.85], [0.34, 7.18, 25.8], [-4.42, 6.61, 25.72], [-0.6, 1.94, 25.34], [3.36, 3.89, 24.92], [-3.62, 9.54, 25.05]], "largest_force_eV_per_A": 0.05}, "notes_on_the_results": {"warnings": ["GaP's bare levels, and so the dipole, are those of its partly filled plane, and may be far from a real surface's. So may the line-up, where the crystals hardly bond.", "In the slab of CaSb₂O₆, the elements' potentials have shifted from the bulk's by amounts that differ by 0.33 eV, and their mean places its edges.", "CaSb₂O₆'s bare levels, and so the dipole, are those of its partly filled plane, and may be far from a real surface's. So may the line-up, where the crystals hardly bond."]}, "run_times": ["structure search with the learned potential PET-MAD and D3 (137 atoms): 340 s on 16 vCPUs (AMD EPYC).", "r²SCAN+rVV10 potentials and edges of a bulk crystal in our DFT code, 2 runs (2 to 9 atoms): 3 to 4 s each on 16 vCPUs (AMD EPYC).", "HSE06 band edges of a bulk crystal in our DFT code, 2 runs (2 to 9 atoms): 8 to 10 s each on 16 vCPUs (AMD EPYC, Intel Xeon).", "r²SCAN+rVV10 relaxation of a slab in our DFT code, 5 runs (56 to 137 atoms): 40 to 682 s each on 16 vCPUs (AMD EPYC, Intel Xeon).", "r²SCAN+rVV10 single point of a slab in our DFT code, 5 runs (56 to 137 atoms): 27 to 167 s each on 16 vCPUs (Intel Xeon)."]}